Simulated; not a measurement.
{"formula": "Y11Pt4Al9", "space_group": "Cmmm", "property": "plasma frequency and Fermi velocity", "method": {"name": "r²SCAN", "program": "The DFT code and BoltzTraP2 26.3.1", "known_error": "In our tests on 28 metals, its plasma frequencies missed the measured ones by 13% in the median and were mostly too high, most of all in the magnets Fe and FeSn, at 1.7 and 2.6 times the measured."}, "notes": ["BoltzTraP2 interpolated the bands from 536 irreducible k-points. The sums over the Fermi surface are at 300 K, without spin–orbit coupling. The plasma frequency is Drude's, unscreened. All electrons are taken to have one mean free path λ, which isn't calculated. Correlations that make electrons heavier are left out."], "structure": {"cell": {"a": 14.114, "b": 21.225, "c": 3.629}, "sites": [["Y", "2a", 0, 0, 0], ["Y", "4g", 0.3069, 0, 0], ["Y", "4i", 0, 0.1643, 0], ["Y", "4i", 0, 0.3728, 0], ["Y", "8p", 0.2371, 0.1732, 0], ["Pt", "8q", 0.157, 0.3971, 0.5], ["Al", "2c", 0.5, 0, 0.5], ["Al", "8q", 0.1006, 0.2676, 0.5], ["Al", "8q", 0.1474, 0.0689, 0.5]], "relaxed_in": "r²SCAN", "starting_structure": "a guess, made by putting other elements into a known structure and scaling its cell"}, "values": {"plasma_frequency_eV": 2.74, "rms_fermi_velocity_1e5_m_per_s": 3.74, "resistivity_times_mean_free_path_1e-16_ohm_m2": 27.2, "lowest_plasma_frequency_eV": 1.7, "highest_plasma_frequency_eV": 3.97, "resistivity_times_mean_free_path_along_best_axis_1e-16_ohm_m2": 13.7, "resistivity_times_mean_free_path_along_worst_axis_1e-16_ohm_m2": 56.1}, "ground_state": {"method": "r²SCAN", "program": "dft", "energy_above_hull_meV_per_atom": 37, "magnetic_order": "none"}, "notes_on_the_results": {"notes": ["The plasma frequency is 3.97 eV along c, 1.96 along a and 1.70 along b, with a root mean square of 2.74. On their own k-mesh, these sums have 0.46 states per eV and atom at the Fermi level.", "The resistivity times λ is 13.7 × 10⁻¹⁶ Ω m² along c, 50.8 along a and 56.1 along b, with a harmonic mean of 27.2."]}, "run_times": {"this_property": ["r²SCAN single point with band energies, 7 runs (24 atoms, 99 k-points): from 28 s (bands at 36 k-points) to 90 s (bands at 320 k-points) on 16 vCPUs (Intel Xeon), summing to 7.3 min.", "BoltzTraP2, band interpolation and Boltzmann transport, 4 runs (24 atoms, 15 bands): from 2 s (36 irreducible k-points) to 4 s (536 irreducible k-points) on 4 vCPUs (AMD EPYC), summing to 12 s.", "Together these used 2.0 vCPU-hours."]}}